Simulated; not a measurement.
{"material": "R-3c Ga₂O₃(01-12) on I-42d CuBS₂(101)", "family": "junctions of semiconductors and insulators", "design": {"substrate": "CuBS2", "film": "Ga2O3 R-3c", "fit": 1}, "method": "One abrupt interface between two stoichiometric slabs in vacuum, at 0 K, with the film strained to the substrate. Each crystal was relaxed beforehand in r²SCAN+rVV10 in VASP. The learned potential PET-MAD ranked its faces and endings, and with D3 chose the arrangement, and but for a ferromagnet set the film's thinning and inner displacements and each slab's far face, which DFT holds as they are. r²SCAN+rVV10 in our DFT code (PAW, 480 eV, dipole correction) relaxed up to 6 Å on each side of the interface, and the same atoms of each slab alone, for up to three pairs of endings. The values are those of the pair with the highest work of separation less what its two cuts cost in the potential. Band edges are those of the unstrained bulk crystals in HSE06, plus any spin–orbit shift from r²SCAN in VASP, lined up by the atoms' potentials in each slab's middle, and followed to the interface along any field there.", "check_against_measurements": {"summary": "The valence offsets were compared with published measurements on 103 pairs, whatever face was measured, and the conduction offsets on 40, many of them derived from measured gaps. They were 0.91 and 0.93 eV off (root mean square). Half of the valence offsets were within 0.38 eV, but 19 missed by over 1 eV, and the worst by 3.9 eV. Sorted afterwards, those with a face that is said to be made neutral by a partly filled plane, or with a warning of a field, did no better than predicting no change, and those with a gap of over 6 eV were about 1.2 eV off. The work and the dipole are unchecked. About a fifth of the library was added after this comparison: most of its magnets, ordered alloys and semimetals, every crystal of over 24 atoms, and those with Pr, Nd or a noble gas.", "properties": {"valence offset": {"bar": "missed, with a mean error in a change of 0.92 eV, against a bar of 0.35 and 1.76 for predicting no change", "least_change_taken_as_resolved": "0.95 eV"}, "conduction offset": {"bar": "missed, with a mean error in a change of 0.70 eV, against a bar of 0.35 and 1.42 for predicting no change", "least_change_taken_as_resolved": "0.95 eV"}}}, "known_limit": "Where a line on other endings gives only their values, their warnings weren't printed. Such an ending may have a field, charge in its bands, next to no gap or rearranged atoms, as about half of those in a test of junctions did. Our DFT code often warns that a k-mesh, which is shifted off Γ, lacks the crystal's symmetry. For 107 bulk crystals with that warning, the HSE06 gaps were within 0.1 eV of VASP's. Its effect on the slabs is untested.", "warnings": ["Nothing tests whether the two crystals would react, or whether this interface could be grown. Other faces, endings or oxygen contents can give very different values."], "substrate": {"formula": "CuBS2", "space_group": "I-42d", "lattice_lengths_A": [4.974, 4.974, 9.012], "face": "(101)", "cells_in_the_ending": 1, "outer_planes_before_relaxing": "S, B at 0.3 Å, S at 0.9 Å, B at 1.4 Å", "hse06_gap_eV": 2.74, "spin_orbit_coupling_included": true, "bare_ionisation_energy_eV": 6.38, "bare_electron_affinity_eV": 3.64}, "film": {"formula": "Ga2O3", "space_group": "R-3c", "lattice_lengths_A": [4.985, 4.985, 13.421], "face": "(01-12)", "cells_in_the_ending": 1, "outer_planes_before_relaxing": "O₂, Ga₂ at 0.3 Å, O₂ at 1.1 Å, Ga₂ at 1.9 Å", "hse06_gap_eV": 4.63, "spin_orbit_coupling_included": true, "bare_ionisation_energy_eV": 8.12, "bare_electron_affinity_eV": 3.49}, "fit": "2 cells of Ga₂O₃(01-12) on 2 of CuBS₂(101), with [2-1-10] along [010], in 51.2 Å² and 180 atoms; the film is strained by −0.2% and −3.2% in the plane and +2.0% along its normal", "values": {"valence_offset_eV": -2.21, "conduction_offset_eV": -0.31, "work_of_separation_J_per_m2": 0.94, "shortest_distance_across_A": 1.36, "interface_dipole_eV": -0.47, "alignment": "staggered (type II), with the lower conduction edge in Ga₂O₃ and the higher valence edge in CuBS₂"}, "standard_errors": {}, "definitions": {"valence_offset_eV": "The film's valence edge less the substrate's.", "conduction_offset_eV": "The film's conduction edge less the substrate's.", "work_of_separation_J_per_m2": "The energy to part the interface into two relaxed slabs, with the film still strained.", "shortest_distance_across_A": "The shortest distance between an atom of the substrate and one of the film.", "interface_dipole_eV": "How far joining raises the film's levels against the substrate's, from where a common vacuum level puts them."}, "search": ["the learned potential PET-MAD, with D3's dispersion, relaxed 32 placings of 2 pairs of endings, and has a work of separation of 0.96 J/m² for this one", "CuBS₂ ends, before relaxing and in one cell of its face, in S, B at 0.3 Å, S at 0.9 Å, B at 1.4 Å", "Ga₂O₃ ends, before relaxing and in one cell of its face, in O₂, Ga₂ at 0.3 Å, O₂ at 1.1 Å, Ga₂ at 1.9 Å"], "other_endings": ["in the same DFT with CuBS₂ ending in Cu, S at 0.5 Å, Cu at 1.1 Å, S at 1.9 Å, which ranks 0.21 J/m² behind: valence offset −2.98 eV, conduction offset −1.08 eV, dipole −0.46 eV and work of separation 0.73 J/m²"], "bonding": "shortest distance across 1.36 Å (O–B, the film's atom first); contacts within 1.17 times their covalent radii and 0.7 Å of both atoms' shortest: O–B 2.0 per nm² at 1.36 Å, Ga–S 3.9 per nm² at 2.47–2.55 Å", "structure": {"cell_A": [[4.974, 0.0, 0.0], [0.0, 10.294, 0.0], [0.0, 0.0, 53.76]], "symbols": "Cu S Cu S B S B S Cu S Cu S B S B S Cu S Cu S B S B S Cu S Cu S B S B S Cu S Cu S B S B S Cu S Cu S B S B S Cu S Cu S B S B S Cu S Cu S B S B S Cu S Cu S B S B S Cu S Cu S B S B S O O Ga Ga O O Ga Ga O O O O Ga Ga O O Ga Ga O O O O Ga Ga O O Ga Ga O O O O Ga Ga O O Ga Ga O O O O Ga Ga O O Ga Ga O O O O Ga Ga O O Ga Ga O O O O Ga Ga O O Ga Ga O O O O Ga Ga O O Ga Ga O O O O Ga Ga O O Ga Ga O O O O Ga Ga O O Ga Ga O O", "substrate_atoms": 80, "positions_from_the_learned_potential_A": [[2.57, 3.95, 7.3], [4.33, 5.09, 7.15], [0.24, 1.21, 8.12], [1.19, 3.14, 8.67], [4.93, 4.65, 8.92], [3.47, 1.08, 9.49], [2.5, 2.66, 10.05], [3.72, 4.13, 10.36], [4.96, 0.7, 11.13], [1.51, 2.26, 11.68], [4.97, 3.85, 12.22], [3.73, 0.42, 12.99], [2.49, 1.88, 13.31], [3.47, 3.47, 13.85], [2.49, 5.06, 14.4], [1.24, 1.37, 14.71], [0.0, 3.08, 15.49], [1.51, 4.67, 16.03], [2.49, 1.11, 16.57], [3.73, 2.82, 17.35], [2.49, 4.28, 17.66], [0.98, 0.72, 18.21], [0.0, 2.31, 18.75], [1.24, 3.77, 19.07], [2.49, 0.34, 19.84], [3.99, 1.93, 20.39], [2.49, 3.51, 20.93], [1.24, 0.08, 21.7], [0.0, 1.54, 22.02], [0.98, 3.13, 22.56], [4.97, 4.73, 23.11], [3.7, 1.04, 23.39], [2.48, 2.75, 24.29], [3.99, 4.41, 24.75], [4.93, 0.64, 25.19], [1.02, 2.4, 26.0], [4.92, 4.03, 26.43], [3.48, 0.42, 26.9], [2.67, 2.04, 26.65], [3.42, 3.48, 27.47], [0.09, 9.1, 7.3], [1.84, 10.23, 7.15], [2.73, 6.36, 8.12], [3.68, 8.28, 8.67], [2.44, 9.79, 8.92], [0.98, 6.22, 9.49], [0.01, 7.81, 10.05], [1.23, 9.27, 10.36], [2.47, 5.84, 11.13], [4.0, 7.41, 11.68], [2.49, 9.0, 12.22], [1.24, 5.57, 12.99], [0.0, 7.03, 13.31], [0.98, 8.61, 13.85], [0.0, 10.2, 14.4], [3.73, 6.52, 14.71], [2.49, 8.23, 15.49], [3.99, 9.82, 16.03], [0.0, 6.26, 16.57], [1.24, 7.97, 17.35], [0.0, 9.43, 17.66], [3.47, 5.87, 18.21], [2.49, 7.46, 18.75], [3.73, 8.92, 19.07], [0.0, 5.49, 19.84], [1.51, 7.07, 20.39], [0.0, 8.66, 20.93], [3.73, 5.23, 21.7], [2.49, 6.69, 22.02], [3.47, 8.28, 22.56], [2.48, 9.86, 23.09], [1.27, 6.15, 23.45], [0.01, 7.86, 24.19], [1.53, 9.45, 24.7], [2.4, 5.93, 25.47], [3.77, 7.66, 26.05], [2.55, 9.13, 26.32], [0.94, 5.51, 27.17], [4.93, 7.24, 27.6], [1.38, 8.69, 27.74], [3.99, 4.73, 46.61], [0.08, 2.16, 46.61], [0.61, 3.9, 46.18], [3.46, 6.47, 46.18], [2.32, 2.72, 45.57], [1.75, 5.29, 45.57], [3.23, 4.17, 44.74], [0.83, 1.6, 44.74], [0.02, 3.44, 44.33], [4.05, 6.02, 44.33], [1.55, 1.74, 42.95], [2.52, 4.31, 42.95], [3.28, 6.15, 42.59], [0.79, 3.58, 42.59], [4.78, 5.0, 41.8], [4.26, 2.42, 41.8], [0.79, 6.41, 40.99], [3.28, 3.84, 41.0], [2.52, 5.68, 40.67], [1.54, 3.11, 40.67], [4.03, 4.0, 39.22], [0.04, 1.42, 39.22], [0.79, 3.26, 38.89], [3.27, 5.84, 38.9], [2.3, 2.11, 38.09], [1.77, 4.68, 38.09], [3.28, 3.52, 37.29], [0.79, 6.1, 37.29], [0.04, 2.79, 36.96], [4.02, 5.37, 36.96], [1.54, 6.26, 35.52], [2.53, 3.68, 35.52], [3.28, 5.52, 35.19], [0.79, 2.95, 35.19], [4.78, 4.37, 34.38], [4.26, 1.8, 34.4], [0.79, 5.77, 33.59], [3.29, 3.21, 33.57], [2.52, 5.08, 33.18], [1.55, 2.48, 33.24], [4.08, 3.35, 31.86], [0.03, 6.0, 31.78], [0.84, 2.58, 31.45], [3.26, 5.25, 31.41], [2.33, 1.45, 30.64], [1.82, 4.02, 30.61], [3.44, 2.88, 29.99], [0.75, 5.39, 29.89], [0.1, 2.06, 29.61], [4.06, 4.72, 29.71], [3.99, 9.88, 46.61], [0.08, 7.3, 46.61], [0.61, 9.05, 46.18], [3.46, 1.33, 46.18], [2.32, 7.86, 45.57], [1.75, 0.14, 45.57], [3.23, 9.32, 44.74], [0.83, 6.74, 44.74], [0.02, 8.59, 44.33], [4.05, 0.87, 44.33], [1.55, 6.89, 42.95], [2.52, 9.46, 42.95], [3.28, 1.0, 42.59], [0.79, 8.72, 42.59], [4.78, 10.14, 41.8], [4.26, 7.57, 41.8], [0.79, 1.26, 40.99], [3.28, 8.98, 41.0], [2.52, 0.53, 40.67], [1.54, 8.26, 40.67], [4.03, 9.14, 39.22], [0.04, 6.57, 39.22], [0.79, 8.41, 38.89], [3.27, 0.69, 38.9], [2.3, 7.26, 38.09], [1.77, 9.83, 38.09], [3.28, 8.67, 37.29], [0.79, 0.95, 37.29], [0.04, 7.94, 36.96], [4.02, 0.22, 36.96], [1.54, 1.11, 35.52], [2.53, 8.83, 35.52], [3.28, 0.38, 35.19], [0.79, 8.1, 35.19], [4.78, 9.51, 34.4], [4.26, 6.93, 34.39], [0.78, 0.65, 33.61], [3.27, 8.36, 33.63], [2.5, 10.19, 33.26], [1.53, 7.62, 33.29], [3.93, 8.43, 31.86], [0.02, 0.74, 31.87], [0.7, 7.83, 31.63], [3.24, 10.28, 31.48], [2.09, 6.66, 30.43], [1.6, 9.17, 30.67], [2.95, 8.17, 29.56], [0.57, 0.31, 29.99], [4.41, 7.17, 28.84], [3.9, 9.77, 29.68]], "relaxed_positions_A": [[2.57, 3.95, 7.3], [4.33, 5.09, 7.15], [0.24, 1.21, 8.12], [1.19, 3.14, 8.67], [4.93, 4.65, 8.92], [3.47, 1.08, 9.49], [2.5, 2.66, 10.05], [3.72, 4.13, 10.36], [4.96, 0.7, 11.13], [1.51, 2.26, 11.68], [4.97, 3.85, 12.22], [3.73, 0.42, 12.99], [2.49, 1.88, 13.31], [3.47, 3.47, 13.85], [2.49, 5.06, 14.4], [1.24, 1.37, 14.71], [0.0, 3.08, 15.49], [1.51, 4.67, 16.03], [2.49, 1.11, 16.57], [3.73, 2.82, 17.35], [2.49, 4.28, 17.66], [0.98, 0.72, 18.21], [0.0, 2.31, 18.75], [1.24, 3.77, 19.07], [2.49, 0.34, 19.84], [3.99, 1.93, 20.39], [2.49, 3.51, 20.93], [1.24, 0.08, 21.7], [0.0, 1.54, 22.02], [0.98, 3.13, 22.56], [4.97, 4.73, 23.12], [3.7, 1.04, 23.39], [2.45, 2.74, 24.29], [3.98, 4.4, 24.75], [4.94, 0.65, 25.19], [1.01, 2.41, 25.98], [4.92, 4.02, 26.43], [3.47, 0.41, 26.88], [2.65, 2.04, 26.63], [3.42, 3.45, 27.48], [0.09, 9.1, 7.3], [1.84, 10.23, 7.15], [2.73, 6.36, 8.12], [3.68, 8.28, 8.67], [2.44, 9.79, 8.92], [0.98, 6.22, 9.49], [0.01, 7.81, 10.05], [1.23, 9.27, 10.36], [2.47, 5.84, 11.13], [4.0, 7.41, 11.68], [2.49, 9.0, 12.22], [1.24, 5.57, 12.99], [0.0, 7.03, 13.31], [0.98, 8.61, 13.85], [0.0, 10.2, 14.4], [3.73, 6.52, 14.71], [2.49, 8.23, 15.49], [3.99, 9.82, 16.03], [0.0, 6.26, 16.57], [1.24, 7.97, 17.35], [0.0, 9.43, 17.66], [3.47, 5.87, 18.21], [2.49, 7.46, 18.75], [3.73, 8.92, 19.07], [0.0, 5.49, 19.84], [1.51, 7.07, 20.39], [0.0, 8.66, 20.93], [3.73, 5.23, 21.7], [2.49, 6.69, 22.02], [3.47, 8.28, 22.56], [2.48, 9.86, 23.09], [1.26, 6.16, 23.46], [0.01, 7.87, 24.2], [1.52, 9.45, 24.7], [2.39, 5.94, 25.45], [3.76, 7.64, 26.06], [2.55, 9.12, 26.31], [0.94, 5.51, 27.18], [4.9, 7.24, 27.61], [1.38, 8.69, 27.75], [3.99, 4.72, 46.6], [0.08, 2.14, 46.6], [0.62, 3.89, 46.17], [3.46, 6.46, 46.17], [2.33, 2.7, 45.56], [1.75, 5.27, 45.56], [3.24, 4.16, 44.73], [0.84, 1.58, 44.73], [0.02, 3.43, 44.32], [4.05, 6.0, 44.32], [1.55, 1.73, 42.94], [2.52, 4.3, 42.94], [3.28, 6.13, 42.58], [0.79, 3.56, 42.58], [4.78, 4.98, 41.79], [4.26, 2.4, 41.79], [0.79, 6.4, 40.99], [3.28, 3.82, 40.99], [2.53, 5.66, 40.66], [1.54, 3.09, 40.66], [4.03, 3.98, 39.21], [0.04, 1.41, 39.22], [0.79, 3.25, 38.89], [3.28, 5.82, 38.89], [2.3, 2.09, 38.09], [1.77, 4.66, 38.08], [3.28, 3.51, 37.28], [0.79, 6.08, 37.28], [0.04, 2.78, 36.96], [4.03, 5.35, 36.96], [1.54, 6.24, 35.51], [2.53, 3.67, 35.51], [3.28, 5.51, 35.18], [0.79, 2.94, 35.18], [4.78, 4.36, 34.38], [4.26, 1.78, 34.4], [0.78, 5.76, 33.58], [3.29, 3.19, 33.56], [2.52, 5.06, 33.19], [1.55, 2.47, 33.25], [4.08, 3.33, 31.86], [0.03, 5.98, 31.79], [0.85, 2.58, 31.44], [3.26, 5.23, 31.4], [2.33, 1.45, 30.65], [1.82, 4.01, 30.61], [3.44, 2.88, 29.97], [0.76, 5.38, 29.86], [0.11, 2.06, 29.63], [4.06, 4.72, 29.72], [3.99, 9.86, 46.6], [0.08, 7.29, 46.6], [0.62, 9.03, 46.17], [3.46, 1.31, 46.17], [2.33, 7.85, 45.56], [1.75, 0.13, 45.56], [3.24, 9.3, 44.73], [0.84, 6.73, 44.73], [0.02, 8.58, 44.32], [4.05, 0.86, 44.32], [1.55, 6.87, 42.94], [2.52, 9.44, 42.94], [3.28, 0.99, 42.58], [0.79, 8.71, 42.58], [4.78, 10.13, 41.79], [4.26, 7.55, 41.79], [0.79, 1.25, 40.99], [3.28, 8.97, 40.99], [2.53, 0.52, 40.66], [1.54, 8.24, 40.66], [4.03, 9.13, 39.21], [0.04, 6.55, 39.22], [0.79, 8.4, 38.89], [3.28, 0.68, 38.89], [2.3, 7.24, 38.09], [1.77, 9.81, 38.08], [3.28, 8.66, 37.28], [0.79, 0.94, 37.28], [0.04, 7.92, 36.96], [4.03, 0.21, 36.96], [1.54, 1.1, 35.51], [2.53, 8.81, 35.51], [3.28, 0.36, 35.18], [0.79, 8.08, 35.18], [4.78, 9.5, 34.4], [4.26, 6.92, 34.4], [0.79, 0.63, 33.61], [3.27, 8.34, 33.62], [2.51, 10.18, 33.26], [1.53, 7.61, 33.29], [3.94, 8.42, 31.86], [0.02, 0.72, 31.88], [0.71, 7.8, 31.61], [3.25, 10.27, 31.47], [2.09, 6.65, 30.44], [1.61, 9.16, 30.68], [2.95, 8.17, 29.57], [0.58, 0.3, 29.99], [4.4, 7.16, 28.87], [3.92, 9.77, 29.69]], "largest_force_eV_per_A": 0.029}, "run_times": ["structure search with the learned potential PET-MAD and D3 (180 atoms): 443 s on 16 vCPUs (AMD EPYC).", "r²SCAN+rVV10 potentials and edges of a bulk crystal in our DFT code, 2 runs (8 to 10 atoms): 5 s each on 16 vCPUs (AMD EPYC).", "HSE06 band edges of a bulk crystal in our DFT code, 2 runs (8 to 10 atoms): 7 to 9 s each on 16 vCPUs (AMD EPYC).", "r²SCAN+rVV10 relaxation of a slab in our DFT code, 5 runs (80 to 180 atoms): 86 to 1,150 s each on 16 vCPUs (AMD EPYC, Intel Xeon).", "r²SCAN+rVV10 single point of a slab in our DFT code, 5 runs (80 to 180 atoms): 27 to 544 s each on 16 vCPUs (AMD EPYC, Intel Xeon)."]}